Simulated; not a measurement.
{"formula": "Ba2BN2F", "space_group": "Pnma", "property": "phonon spectrum", "method": {"name": "harmonic phonons by finite displacements in r²SCAN", "program": "The DFT code for the forces and phonopy 4.13 for the interpolation, with our own scripts for the force constants and sums", "known_error": "In our tests of r²SCAN on insulators without moments, the highest optical frequency at Γ, without any longitudinal shift, was typically 1.3% from the measured one (91 crystals) and the entropy at 298 K 1.2% (62), with nine in ten within about 6 and 4%, but one soft polar mode was 30% too low."}, "notes": ["The force constants are from frozen waves at 8 distinct wavevectors, on a superlattice that is at least 8 Å across.", "The LO–TO splitting is from Born charges and ε∞ found by perturbation theory with r²SCAN.", "On a superlattice under 10 Å across the displacements may be off by 5% or more, since it has few of the long waves on which they rest.", "The sums over the modes are given whether or not the crystal survives to each temperature, and leave out anharmonicity and thermal expansion.", "An instability between the calculated wavevectors could be missed, as could a weak one to a uniform strain.", "The Debye temperature is that of a Debye spectrum with the same mean frequency, and can lie far from the usual one, which rests on the sound waves.", "The dispersion's lines are in the reciprocal axes of the conventional cell, and run from Γ up to the wave that doubles the primitive cell. A point with * is interpolated, which is least sure for the lowest branches, and can make a real mode imaginary. At ζ = 0 the longitudinal modes have their shift for that direction. On a superlattice under 10 Å across, a low mode with * can be off by half or more, as one was in our test of HfVGe.", "Wavevectors q are in the reciprocal axes of the conventional cell.", "The remaining notes are on the crystal's structure and ground state.", "The gap in r²SCAN is typically 20 to 30% too narrow, by our tests."], "structure": {"cell": {"a": 10.607, "b": 4.192, "c": 10.536}, "sites": [["Ba", "4c", 0.0287, 0.25, 0.1654], ["Ba", "4c", 0.1777, 0.25, 0.5144], ["B", "4c", 0.2226, 0.25, 0.8299], ["N", "4c", 0.1422, 0.25, 0.9293], ["N", "4c", 0.3111, 0.25, 0.7397], ["F", "4c", 0.4495, 0.25, 0.0949]], "relaxed_in": "r²SCAN", "starting_structure": "a guess, made by putting other elements into another crystal's structure, and relaxing or resizing it with learned potentials"}, "values": {"has_imaginary_modes": false, "highest_frequency_cm-1": 1746, "optical_frequencies_at_gamma_cm-1": [21, 39, 58, 59, 62, 64, 64, 65, 70, 71, 72, 84, 86, 89, 108, 111, 115, 116, 118, 121, 143, 145, 153, 168, 168, 168, 170, 171, 175, 178, 183, 184, 188, 192, 192, 193, 202, 207, 209, 211, 212, 212, 226, 229, 232, 234, 239, 271, 276, 293, 295, 305, 317, 603, 604, 604, 604, 616, 616, 617, 619, 1052, 1052, 1053, 1054, 1682, 1697, 1697, 1746], "frequencies_at_zone_boundary_cm-1": {"q = (0, 0, 1/2)": [14, 14, 36, 36, 50, 50, 61, 61, 66, 66, 66, 66, 72, 72, 75, 75, 92, 92, 110, 110, 124, 124, 133, 133, 149, 149, 169, 169, 171, 171, 176, 176, 180, 180, 192, 192, 192, 192, 200, 200, 211, 211, 218, 218, 220, 220, 233, 233, 253, 253, 281, 281, 305, 305, 316, 316, 603, 603, 604, 604, 616, 616, 618, 618, 1052, 1052, 1053, 1053, 1691, 1691, 1742, 1742], "q = (1/2, 0, 0)": [29, 29, 35, 35, 50, 50, 56, 56, 66, 66, 70, 70, 73, 73, 77, 77, 91, 91, 105, 105, 120, 120, 137, 137, 153, 153, 161, 161, 170, 170, 178, 178, 187, 187, 189, 189, 191, 191, 202, 202, 212, 212, 219, 219, 223, 223, 233, 233, 254, 254, 284, 284, 294, 294, 316, 316, 603, 603, 604, 604, 616, 616, 619, 619, 1052, 1052, 1054, 1054, 1689, 1689, 1738, 1738], "q = (1/2, 0, 1/2)": [31, 31, 36, 36, 37, 37, 49, 49, 66, 66, 76, 76, 76, 76, 77, 77, 99, 99, 99, 99, 122, 122, 135, 135, 155, 155, 159, 159, 169, 169, 176, 176, 186, 186, 190, 190, 190, 190, 207, 207, 209, 209, 212, 212, 223, 223, 233, 233, 261, 261, 273, 273, 306, 306, 307, 307, 603, 603, 604, 604, 617, 617, 618, 618, 1052, 1052, 1054, 1054, 1696, 1696, 1736, 1736], "q = (1/2, 1/2, 0)": [54, 54, 54, 54, 70, 70, 70, 70, 85, 85, 85, 85, 94, 94, 94, 94, 115, 115, 115, 115, 139, 139, 139, 139, 169, 169, 169, 169, 182, 182, 182, 182, 195, 195, 195, 195, 201, 201, 201, 201, 210, 210, 210, 210, 229, 229, 229, 229, 261, 261, 261, 261, 295, 295, 295, 295, 608, 608, 608, 608, 615, 615, 615, 615, 1050, 1050, 1050, 1050, 1682, 1682, 1682, 1682], "q = (0, 1/2, 1/2)": [55, 55, 62, 62, 72, 72, 73, 73, 81, 81, 84, 84, 90, 90, 92, 92, 114, 114, 121, 121, 131, 131, 142, 142, 171, 171, 172, 172, 184, 184, 186, 186, 187, 187, 194, 194, 196, 196, 201, 201, 207, 207, 209, 209, 228, 228, 232, 232, 268, 268, 268, 268, 288, 288, 297, 297, 607, 607, 609, 609, 615, 615, 615, 615, 1050, 1050, 1050, 1050, 1682, 1682, 1683, 1683], "q = (0, 1/2, 0)": [56, 56, 58, 58, 68, 68, 78, 78, 78, 78, 83, 83, 88, 88, 91, 91, 116, 116, 128, 128, 131, 131, 139, 139, 168, 168, 173, 173, 182, 182, 184, 184, 192, 192, 192, 192, 199, 199, 202, 202, 206, 206, 209, 209, 228, 228, 230, 230, 261, 261, 276, 276, 292, 292, 294, 294, 607, 607, 609, 609, 615, 615, 616, 616, 1050, 1050, 1050, 1050, 1681, 1681, 1683, 1683], "q = (1/2, 1/2, 1/2)": [58, 58, 58, 58, 71, 71, 71, 71, 82, 82, 82, 82, 96, 96, 96, 96, 114, 114, 114, 114, 137, 137, 137, 137, 171, 171, 171, 171, 183, 183, 183, 183, 196, 196, 196, 196, 198, 198, 198, 198, 209, 209, 209, 209, 226, 226, 226, 226, 266, 266, 266, 266, 294, 294, 294, 294, 608, 608, 608, 608, 615, 615, 615, 615, 1050, 1050, 1050, 1050, 1682, 1682, 1682, 1682]}, "dispersion_cm-1": {"(ζ, 0, 0)": {"ζ = 0": [0, 0, 0, 21, 39, 59, 59, 62, 64, 64, 65, 70, 71, 73, 84, 86, 89, 108, 111, 115, 116, 118, 121, 143, 145, 153, 168, 168, 170, 171, 175, 178, 183, 184, 187, 192, 192, 193, 202, 203, 209, 211, 212, 212, 226, 229, 232, 234, 239, 271, 276, 293, 295, 299, 315, 317, 603, 603, 604, 604, 616, 616, 619, 619, 1052, 1052, 1053, 1054, 1682, 1697, 1731, 1746], "ζ = 1/4*": [17, 20, 26, 32, 45, 50, 56, 56, 65, 67, 67, 70, 74, 75, 80, 81, 95, 96, 103, 110, 117, 121, 130, 142, 147, 155, 161, 168, 169, 171, 176, 181, 183, 186, 187, 191, 191, 194, 201, 202, 212, 212, 214, 216, 224, 227, 232, 233, 242, 266, 278, 292, 295, 295, 315, 316, 603, 603, 604, 604, 616, 616, 619, 619, 1052, 1052, 1054, 1054, 1684, 1694, 1733, 1744], "ζ = 1/2": [29, 29, 35, 35, 50, 50, 56, 56, 66, 66, 70, 70, 73, 73, 77, 77, 91, 91, 105, 105, 120, 120, 137, 137, 153, 153, 161, 161, 170, 170, 178, 178, 187, 187, 189, 189, 191, 191, 202, 202, 212, 212, 219, 219, 223, 223, 233, 233, 254, 254, 284, 284, 294, 294, 316, 316, 603, 603, 604, 604, 616, 616, 619, 619, 1052, 1052, 1054, 1054, 1689, 1689, 1738, 1738]}, "(0, ζ, 0)": {"ζ = 0": [0, 0, 0, 21, 39, 58, 59, 62, 64, 64, 65, 71, 71, 73, 84, 86, 89, 108, 111, 115, 116, 118, 121, 143, 145, 153, 168, 168, 170, 171, 175, 178, 183, 184, 188, 192, 192, 193, 202, 207, 208, 209, 211, 212, 226, 229, 232, 234, 239, 271, 276, 293, 295, 305, 317, 327, 603, 603, 604, 608, 616, 616, 617, 619, 1052, 1052, 1053, 1054, 1682, 1697, 1697, 1746], "ζ = 1/4*": [32, 45, 46, 58, 61, 66, 73, 77, 77, 79, 80, 82, 89, 93, 93, 94, 98, 104, 106, 113, 117, 123, 128, 137, 164, 171, 172, 176, 176, 180, 184, 186, 193, 193, 196, 197, 202, 204, 204, 205, 207, 208, 212, 215, 219, 229, 237, 237, 251, 260, 266, 271, 284, 286, 290, 319, 605, 605, 606, 609, 615, 615, 616, 617, 1050, 1050, 1051, 1052, 1681, 1686, 1691, 1713], "ζ = 1/2": [56, 56, 58, 58, 68, 68, 78, 78, 78, 78, 83, 83, 88, 88, 91, 91, 116, 116, 128, 128, 131, 131, 139, 139, 168, 168, 173, 173, 182, 182, 184, 184, 192, 192, 192, 192, 199, 199, 202, 202, 206, 206, 209, 209, 228, 228, 230, 230, 261, 261, 276, 276, 292, 292, 294, 294, 607, 607, 609, 609, 615, 615, 616, 616, 1050, 1050, 1050, 1050, 1681, 1681, 1683, 1683]}, "(0, 0, ζ)": {"ζ = 0": [0, 0, 0, 21, 39, 58, 59, 62, 64, 64, 65, 70, 71, 73, 84, 86, 89, 108, 111, 115, 116, 118, 121, 143, 145, 153, 168, 168, 168, 171, 174, 178, 183, 184, 188, 192, 192, 193, 202, 203, 207, 209, 211, 212, 226, 229, 232, 234, 236, 271, 276, 293, 295, 305, 317, 321, 603, 603, 604, 604, 616, 617, 617, 619, 1052, 1052, 1053, 1054, 1682, 1697, 1738, 1746], "ζ = 1/4*": [7, 19, 20, 33, 42, 56, 60, 60, 62, 64, 64, 69, 72, 73, 81, 87, 90, 100, 110, 111, 118, 121, 127, 141, 146, 152, 168, 169, 169, 171, 174, 179, 180, 183, 190, 192, 192, 193, 199, 205, 210, 211, 212, 212, 224, 227, 232, 233, 241, 268, 274, 288, 299, 309, 313, 320, 603, 603, 604, 604, 616, 617, 618, 619, 1052, 1052, 1053, 1054, 1685, 1696, 1739, 1744], "ζ = 1/2": [14, 14, 36, 36, 50, 50, 61, 61, 66, 66, 66, 66, 72, 72, 75, 75, 92, 92, 110, 110, 124, 124, 133, 133, 149, 149, 169, 169, 171, 171, 176, 176, 180, 180, 192, 192, 192, 192, 200, 200, 211, 211, 218, 218, 220, 220, 233, 233, 253, 253, 281, 281, 305, 305, 316, 316, 603, 603, 604, 604, 616, 616, 618, 618, 1052, 1052, 1053, 1053, 1691, 1691, 1742, 1742]}}, "density_of_states": {"bin_width_cm-1": 100, "percent_of_modes": [23, 29, 23, 2, 0, 0, 11, 0, 0, 0, 6, 0, 0, 0, 0, 0, 4, 2]}, "mean_frequency_cm-1": 346, "mean_frequency_by_element_cm-1": {"Ba": 96, "B": 769, "N": 447, "F": 220}, "debye_temperature_of_the_mean_frequency_K": 663, "widest_gap_cm-1": 626, "branch_groups": [{"branches": 56, "range_cm-1": [0, 327], "kinetic_energy_percent": {"Ba": 43, "N": 30, "F": 21}}, {"branches": 8, "range_cm-1": [603, 619], "kinetic_energy_percent": {"B": 76, "N": 24}}, {"branches": 4, "range_cm-1": [1048, 1054], "kinetic_energy_percent": {"N": 99}}, {"branches": 4, "range_cm-1": [1680, 1746], "kinetic_energy_percent": {"B": 72, "N": 28}}], "zero_point_energy_meV_per_atom": 64.3, "vibrational_free_energy_meV_per_atom": {"50 K": 64, "100 K": 60, "200 K": 44, "298 K": 19, "600 K": -95, "1000 K": -300}, "vibrational_entropy_J_per_K_mol_atoms": {"50 K": 3.5, "100 K": 10.0, "200 K": 20.7, "298 K": 28.2, "600 K": 43.2, "1000 K": 55.1}, "isochoric_heat_capacity_J_per_K_mol_atoms": {"50 K": 6.2, "100 K": 12.6, "200 K": 17.8, "298 K": 19.9, "600 K": 22.7, "1000 K": 23.9}, "isochoric_specific_heat_at_298_K_J_per_g_K": 0.36, "mean_on_site_force_constant_N_per_m": {"Ba": 92, "B": 568, "N": 313, "F": 57}, "rms_displacement_along_one_axis_at_298_K_Å": {"Ba": 0.106, "B": 0.102, "N": 0.129, "F": 0.12}, "rms_displacement_along_one_axis_at_0_K_Å": {"Ba": 0.04, "B": 0.061, "N": 0.071, "F": 0.067}, "rms_displacement_by_axis_at_298_K_Å": {"Ba": {"a": 0.103, "b": 0.103, "c": 0.113}, "B": {"a": 0.103, "b": 0.1, "c": 0.103}, "N": {"a": 0.122, "b": 0.14, "c": 0.123}, "F": {"a": 0.121, "b": 0.118, "c": 0.123}}}, "ground_state": {"method": "r²SCAN", "program": "dft", "energy_above_hull_meV_per_atom": 0, "magnetic_order": "none"}, "notes_on_the_results": {"notes": ["The optical frequencies at Γ are without the shift of the longitudinal modes, which takes none above the highest.", "The zone's boundary is listed only where a wave doubles the cell. The softest mode there has 82% of its kinetic energy on Ba and 12% on N, and moves the atoms mostly along b. N moves furthest."]}, "run_times": {"this_property": ["r²SCAN single point (24 atoms, 32 k-points): 27 s on 4 vCPUs (AMD EPYC).", "r²SCAN single point, 98 runs: from 6 s (24 atoms, 32 k-points) to 31 s (48 atoms, 16 k-points) on 16 vCPUs (AMD EPYC), summing to 32 min.", "r²SCAN DFPT permittivity and Born charges with their ground state (24 atoms, 32 k-points, further k-points of its own for the field's response): 25 s on 16 vCPUs (AMD EPYC).", "phonopy, phonon spectrum and thermal properties from given force constants (24 atoms): 6 s on 4 vCPUs (AMD EPYC).", "phonopy, phonon density of states from given force constants (24 atoms): 4 s on 4 vCPUs (AMD EPYC).", "phonopy, phonon dispersion from given force constants (24 atoms): 3 s on 4 vCPUs (AMD EPYC).", "Together these used 8.8 vCPU-hours."]}}